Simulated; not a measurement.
{"formula": "Ti5Mn2Ga", "space_group": "I4/mmm", "property": "magnetic ground state among collinear orders", "method": {"name": "r²SCAN", "program": "dft", "known_error": "On metals of V to Ni other than oxides and halides in our tests, it told rightly whether a magnet has a net moment or is an antiferromagnet in 82 of 96, made strong magnets' net moments 14% too large on average, and gave moments to 13 of 22 that have no magnetic order. Its competing phases and elements may have used any of our builds. Put on one zero, their energies agreed within 0.13 meV per atom in nine of ten, but about one magnetic run in fifty ended in another state."}, "notes": ["The moments are spins alone, and a site's is that within a sphere whose radius is about 0.4 of its atom's shortest bond.", "A label such as Ti1 counts that element's sites, in the structure's order.", "The polarisation is averaged over about 0.1 eV.", "Moments that are too large can reverse the polarisation's sign, as they do in iron.", "In our tests r²SCAN made most magnetic metals' net moments too large, a few by over half. A weak moment can be several times too large, and even a large one may not be real."], "caution": "Some of these results are doubtful; see the notes after them.", "structure": {"cell": {"a": 4.278, "c": 13.083}, "sites": [["Ti", "2a", 0, 0, 0], ["Ti", "8g", 0, 0.5, 0.1415], ["Mn", "4e", 0, 0, 0.2476], ["Ga", "2b", 0, 0, 0.5]], "relaxed_in": "r²SCAN", "starting_structure": "a guess, made by putting other elements into another crystal's structure, and relaxing or resizing it with learned potentials"}, "values": {"magnetic_order": "ferrimagnetic", "kind_of_order_is_decided_in_this_method": true, "net_moment_μB_per_formula_unit": 3.62, "magnetisation_T": 0.35, "site_moments_μB": {"Ti1": 1.45, "Ti2": 0.59, "Mn": -0.79, "Ga": -0.06}, "spin_polarisation_at_fermi_level_percent": 67, "list_of_orders": [{"order": "the ground state's order (spins opposed in all of the Mn–Ti2 pairs at 2.55 Å, none of the Ti2–Ti2 pairs at 2.84 Å and none of the Ti1–Ti1 pairs at 4.28 Å)", "energy_meV_per_magnetic_atom": 0}, {"order": "spins opposed in all of the Ti2–Ti2 pairs at 2.84 Å and none of the Ti1–Ti1 pairs at 4.28 Å (0.3 to 1.4 μB on Ti and no moment on Mn)", "energy_meV_per_magnetic_atom": 31}, {"order": "spins opposed in all of the Ti1–Ti1 pairs at 4.28 Å (1.4 μB on only 1/5 of the Ti and 0.1 μB on Mn)", "energy_meV_per_magnetic_atom": 43}]}, "ground_state": {"method": "r²SCAN", "program": "dft", "energy_above_hull_meV_per_atom": 20}, "notes_on_the_results": {"notes": ["By their coarse meshes of k-points, the list's energies can be several meV off.", "Spins are parallel out to 3.03 Å, and opposed in all of the Mn–Ti1 pairs at 3.24 Å and in none of the Mn–Mn pairs at 4.28 Å. That leaves out the Ti atoms with smaller moments.", "This is the lowest state found from 43 collinear starts. The list's distances and energies, per magnetic atom, are from rougher runs with fewer k-points, on the structure relaxed from parallel spins. Some spins of a parallel start turned over by themselves, so there is no relaxed parallel state to compare with. The list leaves out the state without moments, which lies at +124. The atoms that count as magnetic here are 1/5 of the Ti and all of the Mn."]}}